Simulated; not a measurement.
{"reaction": "Cu(P(CH3)3)Cp + SiH4 → Cu(P(CH3)3)(SiH3) + CpH", "what": "Silylation in the gas: the SiH3 of SiH4 takes the place of Cp on Cu, and that leaves with its H.", "abbreviations": {"CpH": "cyclopentadiene, C5H6", "Cp": "cyclopentadienyl, C5H5"}, "about": "One reaction of two uncharged molecules in the gas. The first is a precursor for atomic layer or chemical vapour deposition, a fragment of one or the product of its earlier exchanges, and the other a co-reactant, etchant, by-product or radical that it may meet. Such reactions run where doses overlap, and are only analogues of those on a surface. The reaction was listed by rule, so the same pair may react faster in another way, and its molecules may never have been made. Each is taken as a monomer, though some, such as BH3 and many of Al's, dimerise. Formulas show which atoms are joined, and no multiple bonds.", "method": {"program": "PySCF 2.15.1, in Gaussian basis sets with density fitting. Elements beyond Kr have scalar-relativistic core potentials, and lighter ones no relativity.", "search": "The learned potential OrbMol-v2 searched each molecule's shapes, conformers and spins. It sought the path from random guesses with the bonds half made, and by drawing the free molecules together, and followed each saddle down on both sides. Isomers of one complex are taken to interconvert freely.", "structures": "The lowest few forms of each molecule and the lowest path's saddles were relaxed in ωB97X-D3(BJ), in def2-TZVP with def2-SVP on C and H. So were that path's intermediates, and the reactants' complex and the deepest one where the potential binds them by over 34 kJ/mol, in one whole spin. That functional also gave the harmonic vibrations (by finite differences), the dipoles, the Mayer bond orders and the Hirshfeld charges, whose free atoms are spherical, spin-restricted Hartree–Fock ones.", "energies": "Single points on those structures in def2-TZVPD, with no counterpoise correction. ωB97M-V is the main method, and each molecule has the spin that is lowest in it. Open shells are unrestricted, and so is a singlet saddle, pair's complex or molecule with a partly filled d shell, where ωB97X-D3(BJ) finds that lower. Those states were tested for stability only in that functional, from which the others start. The d⁰ molecules of Cr, Ru and Os were tested too, unless a doubt says otherwise, but are taken as open shells only where all four functionals prefer that by 8 kJ/mol or more, since exact exchange favours it. Other singlet molecules are restricted and untested. r²SCAN has no exact exchange, and usually puts barriers too low. Spin–orbit coupling is left out, but for the levels of free O, OH and halogen atoms, which are from separate first-order PBE0 runs in our DFT code.", "thermal_terms": "Ideal gases at 1 bar, of rigid rotors with unscaled harmonic vibrations, each in one conformer. The entropy of modes under about 100 cm⁻¹ is damped by Grimme's formula. All the methods share these terms.", "rates": "Transition-state theory from the free reactants over each saddle, with Eckart's tunnelling. That is in series with their meeting, as hard spheres 5 Å across, and with the products' parting, by detailed balance with such a meeting (or for a single product, with its falling apart at kT/h). They're forward rates, in the limit of high pressure, with any complex in a steady state. An error of 10 kJ/mol changes one eightfold at 300 °C. The shared entropies' error can be tenfold too, and isn't in the spread."}, "known_errors": ["Against measurements on small molecules, ωB97M-V missed three of our five marks. Its reaction enthalpies are off by 7 kJ/mol on average (8%) in 27 cases with no transition metal, which passed, and by 20 (24%) in 14 with one, which missed. Its 16 rates of abstraction are off threefold on average, which passed. Its 12 other rates are off twentyfold, and their changes between like cases by 106%, which missed. The worst are its only two of transition metals: Ti(NMe2)4 with NH3 is ten million times too slow, for no known reason, and Fe(CO)4 with H2, which changes spin, 20,000 times too fast. Its 20 activation energies are off by 7 kJ/mol (42%), which missed. In that order CCSD(T), which lacks that Ti case, is off by 6%, 16%, elevenfold, eightfold and 21%. Four more cases have no calculated rate. Nearly all the rates are of silanes and germanes, and none is of Mo, W, Ru, Rh or Ir, nor of an exchange between centres, a silylation, an addition to an oxo or a transfer of O.", "In 47 random cases with a rate, most of them small, a separate search from other random starts gave one over ten times higher in 1 (2%), by 300,000 times, and over ten times lower in 2.", "DFT refines only the potential's lowest saddle for a stage, unless that fails. "], "molecules": {"Cu(P(CH3)3)Cp": {"spin": "singlet", "reacting_bonds": ["Cu–C 2.22 Å, order 0.27; summed over that group's 5 donor atoms, 1.34"], "charges_e": ["Cu +0.28"], "dipole_D": 5.79, "symmetry_number": 1}, "SiH4": {"spin": "singlet", "reacting_bonds": ["H–Si 1.48 Å, order 0.96"], "dipole_D": 0.0, "symmetry_number": 12}, "Cu(P(CH3)3)(SiH3)": {"spin": "singlet", "reacting_bonds": ["Cu–Si 2.30 Å, order 0.96"], "charges_e": ["Cu +0.14"], "dipole_D": 9.17, "symmetry_number": 3}, "CpH": {"spin": "singlet", "reacting_bonds": ["H–C 1.11 Å, order 0.92"], "dipole_D": 0.49, "symmetry_number": 2}}, "reaction_enthalpy_at_298_K_kJ_mol": {"ωB97M-V": 82.0, "PW6B95-D3(BJ)": 83.6, "PBE0-D3(BJ)": 72.7, "r²SCAN-D4": 91.4, "range": "18.7 kJ/mol, 23% of their mean size", "signs": "agree"}, "of_which_zero_point_kJ_mol": 6.3, "reaction_entropy_at_298_K_J_mol_K": 34.7, "ωB97M-V_reaction_free_energy_at_1_bar_kJ_mol": {"100 °C": 69.0, "200 °C": 65.6, "300 °C": 62.2, "400 °C": 58.9}, "paths": [{"whole_spin": "singlet", "tries": 144, "path": "The lowest found. A lower one may exist.", "stages": [{"saddle_between": "the reactants' complex and the products' complex, by descents on the potential, whose saddle is like this one", "imaginary_mode_cm-1": "1244i", "enthalpy_over_the_free_reactants_at_298_K_kJ_mol": {"ωB97M-V": 125.0, "PW6B95-D3(BJ)": 116.6, "PBE0-D3(BJ)": 92.3, "r²SCAN-D4": 88.9, "range": "36.1 kJ/mol, 34% of their mean size", "signs": "agree"}, "of_which_zero_point_kJ_mol": -3.7, "entropy_at_298_K_J_mol_K": -134.3, "parting": ["Cu–C 2.14 Å, order 0.37; summed over that group's 5 donor atoms, 0.79", "H–Si 2.04 Å, order 0.26"], "forming": ["Cu–Si 2.33 Å, order 0.67", "H–C 1.49 Å, order 0.38"], "other_bonds_between_the_two": ["Cu–H 1.71 Å, order 0.26"], "charge_on_the_first_reactants_atoms_e": 0.26, "structure_Å": "Cu 0.00 0.00 0.00; C 2.12 1.19 -2.35; H 2.26 1.63 -3.35; H 2.55 0.18 -2.33; H 2.65 1.80 -1.60; P 0.36 1.10 -1.90; C -0.37 0.19 -3.31; H -0.11 0.67 -4.27; H 0.01 -0.84 -3.30; H -1.46 0.16 -3.20; C -0.23 2.80 -2.17; H 0.24 3.47 -1.43; H -1.31 2.84 -2.02; H 0.02 3.16 -3.18; C -0.19 0.03 2.58; H 0.54 0.54 3.20; C -0.77 -1.26 2.86; H -0.31 -2.02 3.50; C -1.84 -1.45 2.00; H -2.41 -2.37 1.89; C -2.06 -0.24 1.27; H -2.90 -0.06 0.58; C -1.12 0.72 1.68; H -1.14 1.79 1.48; Si 1.20 -1.99 0.10; H 1.26 -2.96 1.24; H 0.56 -0.63 1.48; H 0.69 -2.80 -1.06; H 2.64 -1.73 -0.26"}], "lowest_complexes_found": [{"what": "the products' complex", "enthalpy_over_the_free_reactants_at_298_K_kJ_mol": {"ωB97M-V": 37.7, "PW6B95-D3(BJ)": 40.8, "PBE0-D3(BJ)": 16.8, "r²SCAN-D4": 15.9, "range": "24.9 kJ/mol, 90% of their mean size", "signs": "agree"}, "entropy_at_298_K_J_mol_K": -133.7, "parting": ["Cu–C 2.08 Å, order 0.45; summed over that group's 5 donor atoms, 0.98", "H–Si 3.20 Å, order 0.00"], "forming": ["Cu–Si 2.31 Å, order 0.83", "H–C 1.10 Å, order 0.93"], "charge_on_the_first_reactants_atoms_e": 0.34}]}], "rates": {"°C": [100, 200, 300, 400], "log10_rate_constant_cm3_per_molecule_and_s": {"ωB97M-V": [-30.5, -26.9, -24.5, -22.7], "PW6B95-D3(BJ)": [-29.4, -26.0, -23.7, -22.1], "PBE0-D3(BJ)": [-26.0, -23.3, -21.5, -20.2], "r²SCAN-D4": [-25.9, -23.2, -21.4, -20.0], "range": [4.6, 3.7, 3.1, 2.7]}, "ωB97M-V_log10_chance_per_collision": [-21.2, -17.6, -15.2, -13.5], "ωB97M-V_limited_at_300_°C_by": "a saddle", "ωB97M-V_tunnelling_factor_at_the_highest_saddle": [3.0, 1.9, 1.5, 1.4]}, "run_times": ["search over shapes, conformers and spins, with the learned potential OrbMol-v2, 4 runs (5 to 24 atoms): 13 to 81 s each on 4 vCPUs (AMD EPYC, Intel Xeon).", "ωB97X-D3(BJ) relaxations and vibrations, and single points in four functionals, in PySCF, 2 runs (18 to 24 atoms): 631 to 1,854 s each on 8 vCPUs (AMD EPYC).", "ωB97X-D3(BJ) relaxations and vibrations, and single points in four functionals, in PySCF, 2 runs (5 to 11 atoms): 24 to 154 s each on 4 vCPUs (AMD EPYC).", "search for a reaction's path, with the learned potential OrbMol-v2, 2 runs (29 atoms): 732 to 1,369 s each on 16 vCPUs (AMD EPYC, Intel Xeon).", "ωB97X-D3(BJ) saddle search and vibrations, and single points in four functionals, in PySCF (29 atoms): 2,572 s on 16 vCPUs (Intel Xeon).", "ωB97X-D3(BJ) relaxation of a complex, its vibrations, and single points in four functionals, in PySCF (29 atoms): 2,466 s on 16 vCPUs (AMD EPYC)."]}